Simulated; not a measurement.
{"series": "Adsorption of compounds of C on Ru(0001), with a full layer of H in fcc hollows", "what_changes": "the ligands", "about": "These values are gathered from the members' own records, and the series may have further members that aren't given here. A pair of members is compared in the methods that have both. The methods disagree on it if two put it in opposite orders, each by more than any stated margin, and it's otherwise too close to tell if one is within that margin. Signs are counted likewise. A percentage is null where the mean size is within the margin. Agreement between methods doesn't show that they're right.", "quantities": [{"quantity": "adsorption energy, in eV", "methods_and_checks": ["Plane-wave PAW DFT, with one adsorbate in a periodic slab's cell. A learned potential proposed the poses, r²SCAN+rVV10 relaxed the best, and the other functionals took its lowest structure, which they relaxed again on metals and left as it was elsewhere, so another form may be lower in them. Each value is for the lowest structure found in which the adsorbate stays whole, counted from the clean slab and the free adsorbate, and is negative for binding. A member that reacted in every start, or in effect in its lowest structure, is missing. Reactions weren't searched for and no barrier was calculated, so a member with no remark on a lower product may be only metastable too. Members can also differ in their cell, as each one's coverage shows, and unlike surfaces in their slab's thickness and in how fully they're ended."], "members": [{"member": "CH4", "note": "1.0 per nm²; no bond to the surface; its class is unchecked against measurements", "r²SCAN+rVV10": -0.15, "rev-vdW-DF2": -0.12, "vdW-DF2": -0.13}, {"member": "CH3F", "note": "1.0 per nm²; no bond to the surface; its class is unchecked against measurements", "r²SCAN+rVV10": -0.22, "rev-vdW-DF2": -0.17, "vdW-DF2": -0.19}, {"member": "CH2F2", "note": "1.0 per nm²; no bond to the surface; its class is unchecked against measurements", "r²SCAN+rVV10": -0.24, "rev-vdW-DF2": -0.18, "vdW-DF2": -0.2}, {"member": "CHF3", "note": "1.0 per nm²; no bond to the surface; its class is unchecked against measurements", "r²SCAN+rVV10": -0.23, "rev-vdW-DF2": -0.17, "vdW-DF2": -0.18}, {"member": "CF4", "note": "1.0 per nm²; no bond to the surface; its class is unchecked against measurements", "r²SCAN+rVV10": -0.22, "rev-vdW-DF2": -0.16, "vdW-DF2": -0.18}], "agreement": {"margin": 0.05, "all methods": {"on_each_member's_sign": {"agree": 5, "disagree": 0}, "on_each_pair's_order": {"agree": 1, "disagree": 0, "too_close_to_tell": 9}}, "rev-vdW-DF2 against r²SCAN+rVV10": {"on_each_member's_sign": {"agree": 5, "disagree": 0}, "on_each_pair's_order": {"agree": 1, "disagree": 0, "too_close_to_tell": 9}, "mean_difference": 0.052, "mean_absolute_difference_as_percent_of_the_mean_size": 24.5, "mean_absolute_difference_in_changes_between_members_as_percent_of_their_mean_size": null}, "vdW-DF2 against r²SCAN+rVV10": {"on_each_member's_sign": {"agree": 5, "disagree": 0}, "on_each_pair's_order": {"agree": 2, "disagree": 0, "too_close_to_tell": 8}, "mean_difference": 0.036, "mean_absolute_difference_as_percent_of_the_mean_size": 17.0, "mean_absolute_difference_in_changes_between_members_as_percent_of_their_mean_size": null}}}]}